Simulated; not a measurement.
{"material": "Pnma SrCO₃(100) on I4/m Ga₂Te₅(101)", "family": "junctions of semiconductors and insulators", "design": {"substrate": "Ga2Te5", "film": "SrCO3", "fit": 1}, "method": "One abrupt interface between two stoichiometric slabs in vacuum, at 0 K, with the film strained to the substrate. Indices are on the axes of each space group's standard setting. Each crystal was relaxed beforehand in r²SCAN+rVV10 in VASP. The learned potential PET-MAD ranked its faces and endings, and with D3 chose the arrangement, and but for magnetic metals and some other magnets set the film's thinning and inner displacements and each slab's far face, which DFT holds as they are. r²SCAN+rVV10 in our DFT code (PAW, 480 eV, dipole correction) relaxed up to 6 Å on each side of the interface, and the same atoms of each slab alone, for up to three pairs of endings. The values are those of the pair with the highest work of separation less the cost of its two cuts, which is the potential's less what the bare slabs gain in DFT. Band edges are those of the unstrained bulk crystals in HSE06, plus any spin–orbit shift from r²SCAN in VASP, lined up by the atoms' potentials in each slab's middle, and followed to the interface along any field there.", "check_against_measurements": {"summary": "The valence offsets were compared with published measurements on 103 pairs, whatever face was measured, and the conduction offsets on 40, many of them derived from measured gaps. They were 0.91 and 0.93 eV off (root mean square). Half of the valence offsets were within 0.38 eV, but 19 missed by over 1 eV, and the worst by 3.9 eV. Sorted afterwards, those with a face that is said to be made neutral by a partly filled plane, or with a warning of a field, did no better than predicting no change, and those with a gap of over 6 eV were about 1.2 eV off. The work and the dipole are unchecked. About a fifth of the library was added after this comparison: most of its magnets, ordered alloys and semimetals, every crystal of over 24 atoms, and those with Pr, Nd or a noble gas.", "properties": {"valence offset": {"bar": "missed, with a mean error in a change of 0.92 eV, against a bar of 0.35 and 1.76 for predicting no change", "least_change_taken_as_resolved": "0.95 eV"}, "conduction offset": {"bar": "missed, with a mean error in a change of 0.70 eV, against a bar of 0.35 and 1.42 for predicting no change", "least_change_taken_as_resolved": "0.95 eV"}}}, "warnings": ["Nothing tests how far the two crystals would react in time, or whether this interface could be grown. Other faces, endings or oxygen contents can give very different values."], "substrate": {"formula": "Ga2Te5", "space_group": "I4/m", "lattice_lengths_A": [8.016, 8.016, 6.861], "face": "(101)", "cells_in_the_ending": 1, "outer_planes_before_relaxing": "Te, Ga at 0.4 Å, Te at 0.8 Å, Te at 1.7 Å", "on_the_relaxed_bare_face": "each element's outermost atom lies at a depth of 0.0 Å for Te and 1.4 Å for Ga", "hse06_gap_eV": 1.5, "r2scan_rvv10_gap_without_spin_orbit_coupling_eV": 1.18, "spin_orbit_coupling_included": true, "bare_ionisation_energy_eV": 5.44, "bare_electron_affinity_eV": 3.94}, "film": {"formula": "SrCO3", "space_group": "Pnma", "lattice_lengths_A": [5.914, 5.107, 8.407], "face": "(100)", "cells_in_the_ending": 1, "outer_planes_before_relaxing": "CO₃, Sr₂ at 1.0 Å, CO₃ at 1.9 Å, CO₃ at 3.0 Å", "on_the_relaxed_bare_face": "each element's outermost atom lies at a depth of 0.0 Å for C, 0.0 Å for O and 0.9 Å for Sr", "note": "The lattice lengths are the unstrained crystal's, and the bare levels the strained film's.", "hse06_gap_eV": 6.4, "r2scan_rvv10_gap_without_spin_orbit_coupling_eV": 5.05, "spin_orbit_coupling_included": true, "bare_ionisation_energy_eV": 7.36, "bare_electron_affinity_eV": 0.96}, "fit": "2 cells of SrCO₃(100) on 2 of Ga₂Te₅(101), with [001] along [010], in 84.6 Å² and 210 atoms; the film is strained by +3.3% and −4.7% in the plane and +1.6% along its normal", "values": {"valence_offset_eV": -2.66, "conduction_offset_eV": 2.24, "work_of_separation_J_per_m2": 0.39, "shortest_distance_across_A": 1.95, "interface_dipole_eV": -0.74, "alignment": "straddling (type I), with the lower conduction edge in Ga₂Te₅ and the higher valence edge in Ga₂Te₅"}, "standard_errors": {}, "definitions": {"valence_offset_eV": "The film's valence edge less the substrate's.", "conduction_offset_eV": "The film's conduction edge less the substrate's.", "work_of_separation_J_per_m2": "The energy to part the interface into two relaxed slabs, with the film still strained.", "shortest_distance_across_A": "The shortest distance between an atom of the substrate and one of the film.", "interface_dipole_eV": "How far joining raises the film's levels against the substrate's, from where a common vacuum level puts them."}, "search": ["the learned potential PET-MAD, with D3's dispersion, relaxed 32 placings, and has a work of separation of 0.40 J/m² for this one", "Ga₂Te₅ ends, before relaxing and in one cell of its face, in Te, Ga at 0.4 Å, Te at 0.8 Å, Te at 1.7 Å", "SrCO₃ ends, before relaxing and in one cell of its face, in CO₃, Sr₂ at 1.0 Å, CO₃ at 1.9 Å, CO₃ at 3.0 Å"], "other_endings": [], "bonding": "shortest distance across 1.95 Å (O–Ga, the film's atom first); contacts within 1.17 times their covalent radii and 0.7 Å of both atoms' shortest: O–Ga 1.2 per nm² at 1.95 Å, Sr–Te 2.4 per nm² at 3.36–3.55 Å", "structure": {"cell_A": [[-4.849, 6.383, 0.0], [-8.402, -6.383, 0.0], [0.0, 0.0, 60.48]], "symbols": "Te Ga Te Te Te Ga Te Te Ga Te Te Te Ga Te Te Ga Te Te Te Ga Te Te Ga Te Te Te Ga Te Te Ga Te Te Te Ga Te Te Ga Te Te Te Ga Te Te Ga Te Te Te Ga Te Te Ga Te Te Te Ga Te Te Ga Te Te Te Ga Te Te Ga Te Te Te Ga Te C O O O Sr Sr O O O C C O O O Sr Sr O O O C C O O O Sr Sr O O O C C O O O Sr Sr O O O C C O O O Sr Sr O O O C C O O O Sr Sr O O O C C O O O Sr Sr O O O C C O O O Sr Sr O O O C C O O O Sr Sr O O O C C O O O Sr Sr O O O C C O O O Sr Sr O O O C C O O O Sr Sr O O O C C O O O Sr Sr O O O C C O O O Sr Sr O O O C", "substrate_atoms": 70, "positions_from_the_learned_potential_A": [[-11.58, -1.9, 6.95], [-4.32, 2.76, 8.39], [-8.48, -4.59, 7.95], [-9.39, -1.82, 8.75], [-3.3, 0.95, 9.98], [-5.91, 0.62, 10.21], [-4.94, 4.56, 10.62], [-8.64, -4.7, 12.45], [-7.68, -0.8, 12.87], [-10.29, -1.07, 13.2], [-4.37, 1.71, 14.17], [-5.07, 4.5, 15.13], [-9.46, -2.15, 15.47], [-1.87, 1.75, 15.89], [-10.42, -1.02, 17.66], [-2.83, 2.88, 18.08], [-5.44, 2.61, 18.42], [-7.92, -0.98, 19.38], [-2.0, 1.8, 20.35], [-4.61, 1.53, 20.68], [-12.05, -0.95, 21.1], [-5.57, 2.67, 22.87], [-6.39, 0.18, 23.29], [-9.0, -0.09, 23.63], [-3.07, 2.7, 24.59], [-12.18, -0.9, 25.56], [-8.16, -1.17, 25.9], [-8.98, -3.65, 26.31], [-9.14, -0.17, 28.16], [-9.99, -2.62, 28.56], [-4.19, 3.52, 28.9], [-6.42, -0.2, 29.97], [-9.15, -3.66, 30.83], [-3.38, 2.25, 31.04], [-3.97, -0.23, 31.39], [-4.95, -1.9, 6.95], [-6.09, -3.63, 8.39], [-6.7, 1.8, 7.95], [-2.77, -1.82, 8.75], [-9.92, 0.95, 9.98], [-7.69, -5.76, 10.21], [-6.72, -1.83, 10.62], [-6.87, 1.68, 12.45], [-1.06, -0.8, 12.87], [-3.67, -1.07, 13.2], [-6.15, -4.67, 14.17], [-6.85, -1.88, 15.13], [-2.83, -2.15, 15.47], [-8.5, 1.75, 15.89], [-3.79, -1.02, 17.66], [-4.61, -3.5, 18.08], [-7.22, -3.77, 18.42], [-1.3, -0.98, 19.38], [-8.62, 1.8, 20.35], [-6.39, -4.85, 20.68], [-5.42, -0.95, 21.1], [-7.35, -3.72, 22.87], [-13.01, 0.18, 23.29], [-2.37, -0.09, 23.63], [-4.85, -3.68, 24.59], [-5.55, -0.9, 25.56], [-1.54, -1.17, 25.9], [-7.2, 2.73, 26.31], [-2.46, -0.05, 28.06], [-8.08, 3.9, 28.54], [-5.88, -2.84, 28.69], [-13.19, -0.04, 30.02], [-7.37, 2.64, 30.82], [-9.75, 1.69, 30.25], [-10.89, 0.02, 31.77], [-2.55, -1.65, 53.53], [-3.84, -1.79, 53.5], [-2.08, -0.44, 53.51], [-6.63, 3.72, 53.48], [-4.18, 0.48, 52.52], [-4.65, 5.46, 52.6], [-2.09, 2.1, 51.67], [-10.77, -2.07, 51.71], [-4.15, 2.96, 51.71], [-2.87, 3.12, 51.67], [-2.68, -1.48, 50.53], [-8.03, 3.71, 50.56], [-6.26, 5.06, 50.57], [-3.45, -0.46, 50.4], [-5.82, 2.65, 49.71], [-1.3, 1.05, 49.48], [-3.79, 4.34, 48.73], [-10.13, -2.91, 48.61], [-3.51, 2.13, 48.6], [-3.02, 3.32, 48.62], [-2.52, -1.72, 47.57], [-3.8, -1.85, 47.57], [-2.04, -0.52, 47.58], [-6.58, 3.66, 47.48], [-4.23, 0.55, 46.66], [-4.56, 5.34, 46.5], [-2.06, 2.07, 45.68], [-10.76, -2.11, 45.58], [-4.13, 2.94, 45.59], [-2.84, 3.07, 45.59], [-2.67, -1.49, 44.56], [-8.0, 3.7, 44.57], [-6.23, 5.02, 44.57], [-3.45, -0.48, 44.48], [-5.8, 2.62, 43.65], [-1.27, 1.03, 43.5], [-3.78, 4.3, 42.68], [-10.11, -2.95, 42.59], [-3.47, 2.1, 42.57], [-2.99, 3.29, 42.59], [-2.52, -1.72, 41.56], [-3.8, -1.85, 41.56], [-2.04, -0.52, 41.58], [-6.58, 3.66, 41.47], [-4.23, 0.55, 40.65], [-4.56, 5.34, 40.49], [-2.06, 2.07, 39.67], [-10.76, -2.11, 39.57], [-4.13, 2.94, 39.58], [-2.84, 3.07, 39.59], [-2.69, -1.47, 38.51], [-8.03, 3.71, 38.54], [-6.25, 5.06, 38.53], [-3.45, -0.46, 38.41], [-5.82, 2.64, 37.66], [-1.31, 1.05, 37.48], [-3.78, 4.34, 36.68], [-10.14, -2.94, 36.68], [-3.54, 2.14, 36.48], [-3.02, 3.31, 36.59], [-2.45, -1.73, 35.44], [-3.73, -1.92, 35.5], [-1.99, -0.52, 35.46], [-6.5, 3.66, 35.3], [-4.32, 0.47, 34.68], [-4.49, 5.38, 34.55], [-2.31, 1.94, 33.71], [-10.82, -2.24, 34.03], [-3.87, 3.18, 32.67], [-2.82, 3.07, 33.49], [-6.75, -4.84, 53.53], [-8.04, -4.98, 53.5], [-6.28, -3.64, 53.51], [-10.83, 0.53, 53.48], [-8.38, -2.71, 52.52], [-8.85, 2.27, 52.6], [-6.29, -1.09, 51.67], [-6.57, 1.12, 51.71], [-8.35, -0.23, 51.71], [-7.07, -0.07, 51.67], [-6.88, -4.67, 50.53], [-12.23, 0.52, 50.56], [-10.46, 1.87, 50.57], [-7.66, -3.66, 50.4], [-10.02, -0.54, 49.71], [-5.5, -2.14, 49.48], [-7.99, 1.14, 48.73], [-5.93, 0.28, 48.61], [-7.71, -1.06, 48.6], [-7.22, 0.13, 48.62], [-6.72, -4.91, 47.57], [-8.01, -5.04, 47.57], [-6.24, -3.71, 47.58], [-10.78, 0.47, 47.48], [-8.43, -2.64, 46.66], [-8.76, 2.15, 46.5], [-6.26, -1.12, 45.68], [-6.56, 1.08, 45.58], [-8.33, -0.25, 45.59], [-7.04, -0.12, 45.59], [-6.87, -4.68, 44.56], [-12.2, 0.5, 44.57], [-10.43, 1.83, 44.57], [-7.65, -3.67, 44.48], [-10.0, -0.57, 43.65], [-5.48, -2.17, 43.5], [-7.98, 1.11, 42.68], [-5.91, 0.24, 42.59], [-7.67, -1.09, 42.57], [-7.19, 0.1, 42.59], [-6.72, -4.91, 41.56], [-8.01, -5.04, 41.56], [-6.24, -3.71, 41.58], [-10.78, 0.47, 41.47], [-8.43, -2.64, 40.65], [-8.76, 2.15, 40.49], [-6.26, -1.12, 39.67], [-6.56, 1.08, 39.57], [-8.33, -0.25, 39.58], [-7.04, -0.12, 39.59], [-6.9, -4.66, 38.52], [-12.25, 0.53, 38.53], [-10.46, 1.86, 38.55], [-7.66, -3.65, 38.41], [-10.04, -0.55, 37.7], [-5.48, -2.16, 37.49], [-7.97, 1.15, 36.67], [-5.93, 0.26, 36.65], [-7.72, -1.06, 36.63], [-7.21, 0.12, 36.63], [-6.72, -4.89, 35.49], [-8.01, -5.02, 35.45], [-6.2, -3.71, 35.5], [-10.82, 0.46, 35.45], [-8.41, -2.54, 34.71], [-8.72, 2.07, 34.48], [-6.32, -1.17, 33.89], [-6.56, 1.05, 33.71], [-8.35, -0.27, 33.64], [-7.06, -0.14, 33.71]], "relaxed_positions_A": [[-11.58, -1.9, 6.95], [-4.32, 2.76, 8.39], [-8.48, -4.59, 7.95], [-9.39, -1.82, 8.75], [-3.3, 0.95, 9.98], [-5.91, 0.62, 10.21], [-4.94, 4.56, 10.62], [-8.64, -4.7, 12.45], [-7.68, -0.8, 12.87], [-10.29, -1.07, 13.2], [-4.37, 1.71, 14.17], [-5.07, 4.5, 15.13], [-9.46, -2.15, 15.47], [-1.87, 1.75, 15.89], [-10.42, -1.02, 17.66], [-2.83, 2.88, 18.08], [-5.44, 2.61, 18.42], [-7.92, -0.98, 19.38], [-2.0, 1.8, 20.35], [-4.61, 1.53, 20.68], [-12.05, -0.95, 21.1], [-5.57, 2.67, 22.87], [-6.39, 0.18, 23.29], [-9.0, -0.09, 23.63], [-3.07, 2.7, 24.59], [-12.18, -0.9, 25.56], [-8.16, -1.17, 25.9], [-8.98, -3.65, 26.31], [-9.13, -0.15, 28.17], [-9.99, -2.61, 28.55], [-4.19, 3.5, 28.91], [-6.43, -0.19, 29.98], [-9.15, -3.66, 30.83], [-3.37, 2.22, 31.05], [-3.96, -0.26, 31.39], [-4.95, -1.9, 6.95], [-6.09, -3.63, 8.39], [-6.7, 1.8, 7.95], [-2.77, -1.82, 8.75], [-9.92, 0.95, 9.98], [-7.69, -5.76, 10.21], [-6.72, -1.83, 10.62], [-6.87, 1.68, 12.45], [-1.06, -0.8, 12.87], [-3.67, -1.07, 13.2], [-6.15, -4.67, 14.17], [-6.85, -1.88, 15.13], [-2.83, -2.15, 15.47], [-8.5, 1.75, 15.89], [-3.79, -1.02, 17.66], [-4.61, -3.5, 18.08], [-7.22, -3.77, 18.42], [-1.3, -0.98, 19.38], [-8.62, 1.8, 20.35], [-6.39, -4.85, 20.68], [-5.42, -0.95, 21.1], [-7.35, -3.72, 22.87], [-13.01, 0.18, 23.29], [-2.37, -0.09, 23.63], [-4.85, -3.68, 24.59], [-5.55, -0.9, 25.56], [-1.54, -1.17, 25.9], [-7.2, 2.73, 26.31], [-2.49, -0.05, 28.05], [-8.09, 3.9, 28.53], [-5.89, -2.84, 28.67], [-13.21, -0.03, 29.98], [-7.36, 2.64, 30.81], [-9.75, 1.72, 30.25], [-10.91, 0.06, 31.75], [-2.56, -1.64, 53.5], [-3.85, -1.79, 53.46], [-2.09, -0.44, 53.47], [-6.64, 3.73, 53.45], [-4.19, 0.49, 52.49], [-4.66, 5.47, 52.57], [-2.1, 2.11, 51.64], [-10.78, -2.07, 51.67], [-4.16, 2.97, 51.67], [-2.88, 3.13, 51.64], [-2.69, -1.48, 50.5], [-8.04, 3.72, 50.52], [-6.27, 5.07, 50.53], [-3.47, -0.46, 50.37], [-5.83, 2.66, 49.68], [-1.31, 1.05, 49.45], [-3.8, 4.34, 48.69], [-10.15, -2.9, 48.57], [-3.52, 2.13, 48.57], [-3.03, 3.33, 48.59], [-2.53, -1.71, 47.54], [-3.81, -1.84, 47.54], [-2.05, -0.51, 47.55], [-6.59, 3.67, 47.44], [-4.24, 0.56, 46.63], [-4.57, 5.35, 46.47], [-2.07, 2.07, 45.65], [-10.77, -2.11, 45.55], [-4.14, 2.94, 45.56], [-2.85, 3.08, 45.56], [-2.68, -1.49, 44.53], [-8.01, 3.7, 44.54], [-6.24, 5.03, 44.54], [-3.46, -0.48, 44.44], [-5.81, 2.63, 43.62], [-1.28, 1.03, 43.47], [-3.79, 4.31, 42.65], [-10.12, -2.95, 42.56], [-3.48, 2.11, 42.54], [-3.0, 3.3, 42.56], [-2.53, -1.71, 41.53], [-3.81, -1.84, 41.53], [-2.05, -0.51, 41.54], [-6.59, 3.67, 41.43], [-4.24, 0.56, 40.62], [-4.57, 5.35, 40.46], [-2.07, 2.07, 39.64], [-10.77, -2.11, 39.54], [-4.14, 2.94, 39.55], [-2.85, 3.08, 39.55], [-2.7, -1.46, 38.5], [-8.04, 3.73, 38.54], [-6.27, 5.07, 38.53], [-3.47, -0.44, 38.39], [-5.84, 2.66, 37.62], [-1.32, 1.05, 37.42], [-3.8, 4.37, 36.68], [-10.16, -2.93, 36.68], [-3.56, 2.16, 36.47], [-3.04, 3.34, 36.59], [-2.47, -1.73, 35.43], [-3.75, -1.92, 35.49], [-2.0, -0.53, 35.47], [-6.52, 3.66, 35.29], [-4.32, 0.49, 34.64], [-4.52, 5.37, 34.48], [-2.23, 1.95, 33.77], [-10.83, -2.23, 34.05], [-3.86, 3.1, 32.73], [-2.8, 3.05, 33.54], [-6.77, -4.83, 53.5], [-8.05, -4.98, 53.46], [-6.29, -3.63, 53.47], [-10.84, 0.54, 53.45], [-8.39, -2.7, 52.49], [-8.86, 2.28, 52.57], [-6.3, -1.08, 51.64], [-6.58, 1.13, 51.67], [-8.36, -0.22, 51.67], [-7.08, -0.06, 51.64], [-6.89, -4.67, 50.5], [-12.24, 0.53, 50.52], [-10.47, 1.88, 50.53], [-7.67, -3.65, 50.37], [-10.03, -0.53, 49.68], [-5.51, -2.14, 49.45], [-8.0, 1.15, 48.69], [-5.94, 0.29, 48.57], [-7.72, -1.06, 48.57], [-7.23, 0.14, 48.59], [-6.73, -4.9, 47.54], [-8.02, -5.04, 47.54], [-6.25, -3.7, 47.55], [-10.79, 0.48, 47.44], [-8.45, -2.63, 46.63], [-8.77, 2.16, 46.47], [-6.27, -1.12, 45.65], [-6.57, 1.08, 45.55], [-8.34, -0.25, 45.56], [-7.05, -0.11, 45.56], [-6.88, -4.68, 44.53], [-12.21, 0.51, 44.54], [-10.44, 1.84, 44.54], [-7.66, -3.67, 44.44], [-10.01, -0.56, 43.62], [-5.49, -2.16, 43.47], [-7.99, 1.12, 42.65], [-5.92, 0.25, 42.56], [-7.68, -1.08, 42.54], [-7.2, 0.11, 42.56], [-6.73, -4.9, 41.53], [-8.02, -5.04, 41.53], [-6.25, -3.7, 41.54], [-10.79, 0.48, 41.43], [-8.45, -2.63, 40.62], [-8.77, 2.16, 40.46], [-6.27, -1.12, 39.64], [-6.57, 1.08, 39.54], [-8.34, -0.25, 39.55], [-7.05, -0.11, 39.55], [-6.92, -4.65, 38.51], [-12.27, 0.54, 38.53], [-10.48, 1.88, 38.55], [-7.68, -3.63, 38.39], [-10.05, -0.54, 37.65], [-5.5, -2.15, 37.43], [-7.99, 1.16, 36.67], [-5.94, 0.27, 36.64], [-7.73, -1.06, 36.63], [-7.23, 0.13, 36.62], [-6.72, -4.91, 35.49], [-8.01, -5.05, 35.46], [-6.22, -3.72, 35.51], [-10.81, 0.45, 35.43], [-8.43, -2.56, 34.67], [-8.74, 2.06, 34.45], [-6.31, -1.17, 33.93], [-6.56, 1.05, 33.74], [-8.35, -0.28, 33.67], [-7.06, -0.15, 33.75]], "largest_force_eV_per_A": 0.029}, "run_times": ["structure search with the learned potential PET-MAD and D3 (210 atoms): 778 s on 16 vCPUs (AMD EPYC).", "r²SCAN+rVV10 potentials and edges of a bulk crystal in our DFT code, 2 runs (7 to 20 atoms): 7 s each on 16 vCPUs (AMD EPYC, Intel Xeon).", "HSE06 band edges of a bulk crystal in our DFT code, 2 runs (7 to 20 atoms): 8 to 9 s each on 16 vCPUs (AMD EPYC).", "r²SCAN+rVV10 relaxation of a slab in our DFT code, 3 runs (70 to 210 atoms): 92 to 1,896 s each on 16 vCPUs (Intel Xeon).", "r²SCAN+rVV10 single point of a slab in our DFT code, 3 runs (70 to 210 atoms): 103 to 308 s each on 16 vCPUs (Intel Xeon)."]}